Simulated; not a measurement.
{"formula": "Tl2InP2S7", "space_group": "C2/m", "property": "band gap", "method": {"name": "HSE06, without phonons or spin–orbit coupling, but for the values that name the coupling", "program": "dft", "known_error": "In our tests on 150 semiconductors to which it gave 1 to 4 eV, HSE06 missed the measured gap by 0.3 eV on average, and was up to about 1 eV too narrow in ionic ones."}, "notes": ["HSE06's band edges were sought on its k-mesh, at points where the ground state's bands lie at or near their edges, and where its own levels pointed to a narrower gap. So a place that symmetry doesn't fix is usually taken from those bands, and is only rough.", "The change that spin–orbit coupling makes to the gap is from HSE06 made self-consistent with it.", "Coordinates of k are in the reciprocal axes of the conventional cell."], "structure": {"cell": {"a": 13.88, "b": 10.687, "c": 8.488, "beta": 109.22}, "sites": [["Tl", "8j", 0.1705, 0.2023, 0.643], ["In", "4g", 0, 0.3106, 0], ["P", "4i", 0.0645, 0, 0.9444], ["P", "4i", 0.3937, 0, 0.6742], ["S", "4i", 0.0064, 0, 0.6958], ["S", "4i", 0.2753, 0, 0.4628], ["S", "4i", 0.3554, 0, 0.8944], ["S", "8j", 0.0216, 0.3391, 0.3074], ["S", "8j", 0.1492, 0.1553, 0.0415]], "relaxed_in": "r²SCAN+rVV10", "starting_structure": "a guess, made by putting other elements into another crystal's structure, and relaxing or resizing it with learned potentials"}, "values": {"band_gap_eV": 2.61, "gap_type": "indirect", "valence_top_at": "zone-boundary point k = (1, 0, 0)", "conduction_bottom_at": "near k = (0.49, 0, 0.09)", "least_direct_gap_eV": 2.69, "least_direct_gap_at": "near k = (0.67, 0, 0.07)", "band_gap_with_spin_orbit_eV": 2.57, "least_direct_gap_with_spin_orbit_eV": 2.65}, "ground_state": {"method": "r²SCAN+rVV10", "program": "dft", "energy_above_hull_meV_per_atom": 0, "band_gap_eV": 2.07, "band_gap_with_spin_orbit_eV": 2.04, "magnetic_order": "none"}, "notes_on_the_results": {"notes": ["At their nearest, the two edges' k-points lie 0.23 Å⁻¹ apart."]}, "run_times": {"this_property": ["HSE06 single point with band energies (24 atoms, 18 k-points, bands at 7 k-points): 52 s on 32 vCPUs (Intel Xeon).", "HSE06 single point with band energies (24 atoms, 9 k-points, bands at 4 k-points): 40 s on 16 vCPUs (Intel Xeon).", "HSE06+SOC single point with band energies (24 atoms, 9 k-points, bands at 4 k-points): 60 s on 32 vCPUs (AMD EPYC).", "Together these used 70 vCPU-minutes."]}}